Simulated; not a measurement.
{"formula": "FrLuSe2", "space_group": "R-3m", "property": "Bader charges", "method": {"name": "r²SCAN+rVV10, with Bader's analysis of the density", "program": "our DFT code", "known_error": "In our tests on over 100 crystals, our DFT code's and VASP's mean charges of an element differed by 0.01 e in the median, and by about 0.3 e at most, in perchlorates, where our DFT code's match a calculation with all the electrons."}, "notes": ["A Bader charge is not an oxidation state: in a salt it's usually smaller, and in an alloy it also counts how the atoms share the space.", "Our own script averages the atoms' charges, and gives any maximum of the density on a bond between two like atoms of a non-metal or metalloid to those atoms.", "The values leave out spin–orbit coupling.", "The remaining notes are on the crystal's structure and ground state.", "Nearly all the compounds of Fr from which the hull is built are copies of like elements' compounds, so a missing competing phase is likelier than usual.", "The gap in r²SCAN+rVV10 is typically 20 to 30% too narrow, by our tests.", "With spin–orbit coupling a gap in r²SCAN+rVV10 is usually too narrow, so it needn't be nearer the real one than the gap without."], "structure": {"cell": {"a": 4.141, "c": 25.354}, "sites": [["Fr", "3a", 0, 0, 0], ["Lu", "3b", 0, 0, 0.5], ["Se", "6c", 0, 0, 0.2265]], "relaxed_in": "r²SCAN+rVV10", "starting_structure": "a guess, made by putting other elements into another crystal's structure, with its cell estimated from like compounds, by learned potentials and a fit to DFT's volumes"}, "values": {"mean_charges_e": {"Fr": 0.78, "Lu": 1.94, "Se": -1.36}, "mean_basin_volumes_Å3": {"Fr": 38.9, "Lu": 14.9, "Se": 35.9}}, "ground_state": {"method": "r²SCAN+rVV10", "program": "our DFT code", "energy_above_hull_meV_per_atom": 0, "magnetic_order": "none"}, "run_times": {"this_property": ["Our DFT code, r²SCAN+rVV10 single point with Bader charges (4 atoms, 392 k-points): 32 s on 4 vCPUs (Intel Xeon)."]}}